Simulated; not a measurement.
{"subject": "Diffusion of O along the coincidence interface of Rh(111) with O-terminated α-quartz SiO2(0001)", "series": ["Solutes and the host's own atoms diffusing along the coincidence interface of Rh(111) with O-terminated α-quartz SiO2(0001), in which the moving element changes", "Diffusion of O along interfaces of Rh (fcc), in which the liner or cap changes"], "method": "Plane-wave PAW r²SCAN, at a cutoff of 540 eV, with no spin–orbit coupling, zero-point energy, tunnelling or entropy. The periodic cell has 160 sites and one defect, 9.7 Å from its images. Its size is fixed, as are the atoms at its second interface, 14.8 Å away through the Rh and 11.1 Å on the other side. The perfect crystal's cell has 108 sites, and meshes that are about as dense. A learned potential proposed the defect's forms and the hops between them, some of several atoms at once, from 4.5 Å into the Rh, where heights are negative, to 1.0 Å beyond the interface. The guest wasn't tried on the sites of the SiO2 or inside that, where it may lie lower. An optimiser of ours then relaxed on r²SCAN's forces the forms that might be lowest, and the forms and saddles of the lowest routes, aiming at 0.03 eV/Å, on 6 k-points and with a Gaussian smearing of 0.25 eV. Those runs had no spin. For some lesser hop it found only a path that stays under the route's top, and no saddle. Hops in which atoms pass from site to site in a ring round the cell were left out. Each relaxed hop was traced from end to end, in steps that move no atom by more than about 1 Å, so a short one may have no points but its ends and its top. No frequencies were calculated. Each energy is a single point on 28 k-points, with a search for lower electronic states, extrapolated from a smearing of 0.15 eV. There the program solves a few k-points and interpolates to the rest, and the search's trials take a coarser mesh. The other methods are such single points on r²SCAN's deciding structures, on 28 k-points, scaled to their own volume of Rh: PBEsol (510 eV, lengths × 0.9943) and RPBE (510 eV, lengths × 1.0142). Lengths, charges and moments are r²SCAN's. A route is a chain of hops that carries O on without end, at least partly along the named direction, and its migration barrier is its highest point over that defect's lowest form. Each activation energy counts from the lowest state in its own cell, so where the interface binds the mover it can have a higher one than the crystal and still carry more. An activation energy adds the cost of forming that defect from the lowest state of O in the same cell, with the host's atoms taken from or given to the perfect crystal. O was made to travel only as an interstitial.", "known_errors": "In random cases without a gap, a second search, twice as hard and on another potential, changed the easiest direction's value by 0.03 eV on average (2% of the mean value), and by over 0.1 eV in 4 of 32, and the other direction's by 0.02 eV on average (1% of the mean value), and by over 0.1 eV in 3 of 32. In tests, mostly of metals' grain boundaries, a new search in a cell of about twice the area changed the easiest direction's value by 0.15 eV on average (8% of the mean value), and by over 0.1 eV in 7 of 12, and the other direction's by 0.13 eV on average (6% of the mean value), and by over 0.1 eV in 3 of 11. One ordered boundary or interface at 0 K isn't a real one, which is more disordered and has many routes.", "lab_check": "This sort missed its lab check, of activation energies along wires' interfaces. Differences between liners or caps were off by 0.39 eV, or 128% of their measured size. Real liners and caps are often amorphous, and ours are crystals.", "clean_interface": {"method": "r²SCAN", "surface_cells_of_wire_and_partner": [13, 4], "angle_between_their_shortest_lattice_vectors_deg": 13.9, "wire_strain_percent": 0, "partner_principal_strains_percent": [-1.5, -1.5], "wire_thickness_A": 14.8, "partner_thickness_A": 11.1, "wire_atoms_in_a_full_layer": 13, "wire_atoms_added_at_the_interface": 1, "wires_outer_layers": [{"atoms": 1, "spacing_from_the_partners_first_layer_A": -0.61}, {"atoms": 13, "spacing_from_the_partners_first_layer_A": 1.71}], "pairs_across_the_interface": {"Rh-O": {"shortest_A": 1.97, "within_2.5_A": {"pairs_per_nm2": 20.9, "mean_A": 2.13}}, "Rh-Si": {"shortest_A": 2.73, "within_3.04_A": {"pairs_per_nm2": 3.7, "mean_A": 2.9}}}, "work_of_parting_one_layer_within_the_wire_J_m2": 4.72, "found_by": "learned potentials' searches over translations and the number of the wire's atoms, with the lowest forms relaxed in r²SCAN. The orientation and termination were chosen, and the interface was kept sharp."}, "doubts": ["Some of these results are doubtful; see the notes after them."], "in_the_perfect_crystal": [{"defect": "O on a site", "searched": {"PET-MAD": {"starts": 5, "forms": 1}, "r²SCAN": {"forms": 1}}, "forms": [{"form": "A", "O": {"neighbours_A": {"Rh": [1.97, 1.97, 1.97]}, "next_atom_beyond_those_A": 2.9, "Voronoi_volume_A3": 12.9, "from_the_nearest_Rh_site_A": 1.05, "Bader_charge_e": -0.8}, "over_the_lowest_form_eV": {"r²SCAN": 0.0}}], "lowest_form_over_the_lowest_state_of_O_here_eV": {"r²SCAN": 0.28, "PBEsol": 0.25, "RPBE": 0.17}}, {"defect": "O as an interstitial", "searched": {"PET-MAD": {"starts": 23, "forms": 2, "paths": 8}, "r²SCAN": {"forms": 2, "paths": 1}}, "forms": [{"form": "A", "O": {"neighbours_A": {"Rh": [1.91, 1.91, 1.91, 1.91]}, "next_atom_beyond_those_A": 3.17, "Voronoi_volume_A3": 10.2, "Bader_charge_e": -0.87}, "over_the_lowest_form_eV": {"r²SCAN": 0.0}}, {"form": "B", "O": {"neighbours_A": {"Rh": [2.05, 2.05, 2.05, 2.05, 2.05, 2.05]}, "next_atom_beyond_those_A": 3.33, "Voronoi_volume_A3": 8.6, "Bader_charge_e": -0.92}, "over_the_lowest_form_eV": {"r²SCAN": 0.99}}], "lowest_form_over_the_lowest_state_of_O_here_eV": {"r²SCAN": 0.0, "PBEsol": 0.0, "RPBE": 0.0}, "main_hops": [{"hop": 1, "between_forms": ["A", "B"], "atoms_that_move_A": [["O", 1.64]], "O_at_the_top": {"neighbours_A": {"Rh": [1.88, 1.88, 1.88]}, "next_atom_beyond_those_A": 2.52, "Voronoi_volume_A3": 9.6, "Bader_charge_e": -0.89}, "top_over_its_two_ends_eV": {"r²SCAN": [1.53, 0.53]}, "top_over_the_lowest_form_eV": {"r²SCAN": 1.53}}], "lowest_route_in_any_direction": {"hops_in_a_repeat": 2, "repeat_A": 2.69, "highest_hop": 1, "migration_barrier_eV": {"r²SCAN": 1.53, "PBEsol": 1.48, "RPBE": 1.33}}}], "at_the_interface": [{"defect": "O on a site", "searched": {"PET-MAD": {"starts": 42, "forms": 28}, "r²SCAN": {"forms": 1}}, "forms": [{"form": "A", "O": {"height_A": -0.15, "neighbours_A": {"Rh": [1.82, 1.89]}, "next_atom_beyond_those_A": 2.56, "Voronoi_volume_A3": 14.5, "from_the_nearest_Rh_site_A": 1.57, "Bader_charge_e": -0.72}, "host_atoms_well_off_their_sites": 1, "over_the_lowest_form_eV": {"r²SCAN": 0.0}}], "lowest_form_over_the_lowest_state_of_O_here_eV": {"r²SCAN": 0.16, "PBEsol": 0.19, "RPBE": 0.0}}, {"defect": "O as an interstitial", "searched": {"PET-MAD": {"starts": 224, "forms": 143, "paths": 545}, "r²SCAN": {"forms": 18, "paths": 14, "further_tops_looked_at": 17}}, "forms": [{"form": "A", "O": {"height_A": 0.11, "neighbours_A": {"Rh": [1.89, 1.96, 1.96]}, "next_atom_beyond_those_A": 2.46, "Voronoi_volume_A3": 11.7, "Bader_charge_e": -0.76}, "atoms_between_sites": ["O", "O"], "host_atoms_well_off_their_sites": 1, "over_the_lowest_form_eV": {"r²SCAN": 0.0}}, {"form": "B", "O": {"height_A": 0.12, "neighbours_A": {"Rh": [1.9, 1.95, 1.95]}, "next_atom_beyond_those_A": 2.47, "Voronoi_volume_A3": 11.7, "Bader_charge_e": -0.75}, "atoms_between_sites": ["O", "O"], "host_atoms_well_off_their_sites": 1, "over_the_lowest_form_eV": {"r²SCAN": 0.01}}, {"form": "C", "O": {"height_A": 0.15, "neighbours_A": {"Rh": [1.91, 1.94, 1.96]}, "next_atom_beyond_those_A": 2.6, "Voronoi_volume_A3": 13.0, "Bader_charge_e": -0.76}, "over_the_lowest_form_eV": {"r²SCAN": 0.06}}, {"form": "D", "O": {"height_A": -0.02, "neighbours_A": {"Rh": [1.9, 1.92, 1.99]}, "next_atom_beyond_those_A": 2.44, "Voronoi_volume_A3": 10.8, "Bader_charge_e": -0.82}, "atoms_between_sites": ["O", "O"], "host_atoms_well_off_their_sites": 1, "over_the_lowest_form_eV": {"r²SCAN": 0.17}}, {"form": "E", "O": {"height_A": -0.01, "neighbours_A": {"Rh": [1.9, 1.92, 1.98]}, "next_atom_beyond_those_A": 2.51, "Voronoi_volume_A3": 11.4, "Bader_charge_e": -0.8}, "atoms_between_sites": ["O", "O"], "host_atoms_well_off_their_sites": 1, "over_the_lowest_form_eV": {"r²SCAN": 0.46}}, {"form": "F", "O": {"height_A": -1.09, "neighbours_A": {"Rh": [1.94, 1.98, 1.98, 2.09]}, "next_atom_beyond_those_A": 2.89, "Voronoi_volume_A3": 11.2, "Bader_charge_e": -0.88}, "atoms_between_sites": ["O", "O", "Rh"], "host_atoms_well_off_their_sites": 2, "over_the_lowest_form_eV": {"r²SCAN": 0.6}}, {"form": "G", "O": {"height_A": -1.11, "neighbours_A": {"Rh": [1.93, 2.01, 2.06, 2.12]}, "next_atom_beyond_those_A": 2.64, "Voronoi_volume_A3": 10.7, "Bader_charge_e": -0.88}, "atoms_between_sites": ["O", "O", "Rh"], "host_atoms_well_off_their_sites": 2, "over_the_lowest_form_eV": {"r²SCAN": 0.71}}, {"form": "H", "O": {"height_A": -1.16, "neighbours_A": {"Rh": [1.93, 1.98, 2.14, 2.22]}, "next_atom_beyond_those_A": 2.58, "Voronoi_volume_A3": 11.0, "Bader_charge_e": -0.89}, "atoms_between_sites": ["O", "O", "Rh"], "host_atoms_well_off_their_sites": 1, "over_the_lowest_form_eV": {"r²SCAN": 0.89}}, {"form": "I", "O": {"height_A": 0.65, "neighbours_A": {"Si": [1.83], "Rh": [1.95, 2.05]}, "next_atom_beyond_those_A": 2.31, "Voronoi_volume_A3": 12.1, "Bader_charge_e": -1.04}, "atoms_between_sites": ["O", "O"], "host_atoms_well_off_their_sites": 1, "over_the_lowest_form_eV": {"r²SCAN": 1.02}}, {"form": "J", "O": {"height_A": -1.34, "neighbours_A": {"Rh": [1.92, 1.93, 1.95, 1.98]}, "next_atom_beyond_those_A": 2.49, "Voronoi_volume_A3": 10.3, "Bader_charge_e": -0.87}, "atoms_between_sites": ["O", "O"], "host_atoms_well_off_their_sites": 1, "over_the_lowest_form_eV": {"r²SCAN": 1.05}}, {"form": "K", "O": {"height_A": -0.02, "neighbours_A": {"Rh": [1.89, 1.89, 1.99]}, "next_atom_beyond_those_A": 2.39, "Voronoi_volume_A3": 11.7, "Bader_charge_e": -0.75}, "atoms_between_sites": ["O", "O", "O", "O"], "host_atoms_well_off_their_sites": 3, "over_the_lowest_form_eV": {"r²SCAN": 1.28}}], "lowest_form_over_the_lowest_state_of_O_here_eV": {"r²SCAN": 0.0, "PBEsol": 0.0, "RPBE": 0.05}, "main_hops": [{"hop": 1, "between_forms": ["I", "F"], "atoms_that_move_A": [["O", 3.17], ["Rh", 1.03], ["O", 0.87]], "O_at_the_top": {"height_A": -0.46, "neighbours_A": {"Rh": [1.89, 1.9, 2.04]}, "next_atom_beyond_those_A": 2.49, "Voronoi_volume_A3": 12.1, "Bader_charge_e": -0.82}, "top_over_its_two_ends_eV": {"r²SCAN": [0.55, 0.96]}, "top_over_the_lowest_form_eV": {"r²SCAN": 1.57}}, {"hop": 2, "between_forms": ["J", "D"], "atoms_that_move_A": [["O", 2.14]], "O_at_the_top": {"height_A": -1.34, "neighbours_A": {"Rh": [1.91, 2.01, 2.05]}, "next_atom_beyond_those_A": 2.34, "Voronoi_volume_A3": 10.6, "Bader_charge_e": -0.9}, "top_over_its_two_ends_eV": {"r²SCAN": [0.55, 1.43]}, "top_over_the_lowest_form_eV": {"r²SCAN": 1.61}}, {"hop": 3, "between_forms": ["E", "G"], "atoms_that_move_A": [["O", 1.86], ["Rh", 1.17]], "O_at_the_top": {"height_A": -0.72, "neighbours_A": {"Rh": [1.97, 2.03, 2.11]}, "next_atom_beyond_those_A": 2.58, "Voronoi_volume_A3": 12.5, "Bader_charge_e": -0.85, "moment_muB": -0.0}, "top_over_its_two_ends_eV": {"r²SCAN": [1.16, 0.91]}, "top_over_the_lowest_form_eV": {"r²SCAN": 1.63}}, {"hop": 4, "between_forms": ["H", "K"], "atoms_that_move_A": [["O", 1.72], ["Rh", 1.15]], "O_at_the_top": {"height_A": -0.08, "neighbours_A": {"Rh": [1.86, 1.91, 1.97]}, "next_atom_beyond_those_A": 2.35, "Voronoi_volume_A3": 11.1, "Bader_charge_e": -0.78, "moment_muB": 0.02}, "top_over_its_two_ends_eV": {"r²SCAN": [0.78, 0.4]}, "top_over_the_lowest_form_eV": {"r²SCAN": 1.67}}], "lowest_route_along_[-101]": {"highest_hop": 4, "migration_barrier_eV": {"r²SCAN": 1.67, "PBEsol": 1.93, "RPBE": 1.82}}, "lowest_route_along_[1-21]": {"highest_hop": 4, "migration_barrier_eV": {"r²SCAN": 1.67, "PBEsol": 1.93, "RPBE": 1.82}}}], "result": {"in the perfect crystal": {"carried_in_r²SCAN_by": "O as an interstitial", "activation_energy_eV": {"r²SCAN": 1.53, "PBEsol": 1.48, "RPBE": 1.33}}, "along [-101]": {"carried_in_r²SCAN_by": "O as an interstitial", "activation_energy_eV": {"r²SCAN": 1.67, "PBEsol": 1.93, "RPBE": 1.86}}, "along [1-21]": {"carried_in_r²SCAN_by": "O as an interstitial", "activation_energy_eV": {"r²SCAN": 1.67, "PBEsol": 1.93, "RPBE": 1.86}}, "segregation_energy_eV_negative_if_bound": {"r²SCAN": -2.04, "PBEsol": -2.29, "RPBE": -2.1}, "easiest_top_over_the_lowest_state_in_the_perfect_crystal_eV": {"r²SCAN": -0.37, "PBEsol": -0.36, "RPBE": -0.23}, "easiest_direction_less_the_perfect_crystal_eV": {"r²SCAN": 0.15, "PBEsol": 0.45, "RPBE": 0.53}, "agreement": "The methods agree on the sign. In r²SCAN, PBEsol and RPBE the activation energy is higher along the interface. They span 0.38 eV, or 72% of the largest.", "with_the_segregation_energy_counted": {"about": "That difference plus the segregation energy is the change in the activation energy of the flux of O, while it's dilute and in equilibrium with the perfect crystal. A strongly bound one soon fills its sites, and then gains less.", "easiest_direction_less_the_perfect_crystal_eV": {"r²SCAN": -1.9, "PBEsol": -1.84, "RPBE": -1.57}, "agreement": "The methods agree on the sign. In r²SCAN, PBEsol and RPBE that flux has a lower activation energy along the interface. They span 0.33 eV, or 17% of the largest."}, "log10_rates": {"about": "The common logarithm of (kT/h) exp(−E/kT), per second, with that activation energy as E. The prefactor is assumed, and entropies and correlation are left out, so it may be off by a few powers of ten.", "at_100_C": {"easiest direction": {"r²SCAN": -9.7, "PBEsol": -13.2, "RPBE": -12.2, "spread": 3.5}, "perfect crystal": {"r²SCAN": -7.8, "PBEsol": -7.1, "RPBE": -5.1, "spread": 2.7}}, "at_400_C": {"easiest direction": {"r²SCAN": 0.6, "PBEsol": -1.3, "RPBE": -0.8, "spread": 1.9}, "perfect crystal": {"r²SCAN": 1.7, "PBEsol": 2.1, "RPBE": 3.2, "spread": 1.5}}}}, "structures": {"of": "O as an interstitial, at the interface, relaxed in r²SCAN", "cell_A": [[9.4058, 2.3273, 0.0], [-6.7184, 6.982, 0.0], [1.2485, 0.1723, 25.9086]], "interface_at_z_A": 12.95, "symbols": "Rh Rh Rh Rh Rh Rh Rh Rh Rh Rh Rh Rh Rh Si Si Si Si O O O O O O O O Rh Rh Rh Rh Rh Rh Rh Rh Rh Rh Rh Rh Rh Rh Rh Rh Rh Rh Rh Rh Rh Rh Rh Rh Rh Rh Rh Rh Rh Rh Rh Rh Rh Rh Rh Rh Rh Rh Rh Rh Rh Rh Rh Rh Rh Rh Rh Rh Rh Rh Rh Rh Rh Rh Rh Rh Rh Rh Rh Rh Rh Rh Rh Rh Rh Rh Rh Rh Rh Rh Rh Rh Rh Rh Rh Rh Rh Rh O O O O O O O O Si Si Si Si O O O O O O O O Si Si Si Si O O O O O O O O Si Si Si Si O O O O O O O O Si Si Si Si O O O O O O O O Rh O", "lowest_form_A": [[-2.98, 6.44, 24.56], [2.43, 1.87, 24.94], [1.06, 4.14, 24.84], [-0.33, 6.39, 24.82], [5.12, 1.81, 24.82], [3.71, 4.15, 24.73], [2.33, 6.46, 24.86], [1.05, 8.77, 24.84], [6.4, 4.16, 24.82], [5.03, 6.44, 24.83], [3.72, 8.83, 24.82], [-0.25, 1.8, 24.83], [-1.66, 4.07, 24.86], [6.76, 2.8, 22.11], [3.54, 5.82, 22.06], [2.09, 1.31, 22.21], [-1.37, 5.14, 22.06], [6.55, 1.61, 23.21], [3.37, 4.38, 22.75], [-4.51, 6.91, 23.08], [-1.42, 3.8, 22.94], [-1.53, 6.42, 23.09], [1.36, 2.38, 23.24], [3.61, 6.9, 23.31], [6.4, 4.16, 22.87], [-2.92, 5.54, 1.05], [2.51, 0.88, 1.05], [1.16, 3.22, 1.11], [-0.22, 5.53, 1.03], [-1.54, 7.85, 1.12], [3.83, 3.21, 1.04], [2.48, 5.53, 1.11], [1.16, 7.87, 1.05], [6.52, 3.22, 1.04], [5.14, 5.54, 1.05], [3.84, 7.87, 1.06], [-0.19, 0.86, 1.1], [-1.56, 3.21, 1.1], [-1.56, 4.75, 3.27], [-2.88, 7.08, 3.29], [2.49, 2.42, 3.26], [1.14, 4.76, 3.27], [-0.2, 7.07, 3.26], [5.18, 2.42, 3.28], [3.83, 4.75, 3.26], [2.48, 7.07, 3.29], [7.86, 2.42, 3.24], [6.52, 4.74, 3.26], [-4.24, 4.76, 3.24], [-5.57, 7.08, 3.26], [-0.2, 2.42, 3.27], [-0.2, 3.99, 5.45], [-1.54, 6.31, 5.46], [3.83, 1.66, 5.47], [2.49, 3.99, 5.46], [1.15, 6.32, 5.47], [6.52, 1.66, 5.46], [5.17, 3.99, 5.45], [3.83, 6.32, 5.47], [2.49, 8.64, 5.47], [7.87, 3.98, 5.45], [-2.9, 3.99, 5.44], [-4.24, 6.32, 5.47], [1.15, 1.66, 5.46], [1.13, 3.23, 7.66], [-0.18, 5.55, 7.64], [-1.53, 7.88, 7.67], [3.83, 3.22, 7.67], [2.49, 5.54, 7.7], [1.16, 7.88, 7.66], [6.54, 3.23, 7.64], [5.18, 5.56, 7.63], [3.83, 7.88, 7.69], [-0.2, 0.9, 7.66], [-1.55, 3.23, 7.62], [-2.89, 5.54, 7.66], [2.48, 0.89, 7.66], [2.49, 2.45, 9.82], [1.18, 4.77, 9.9], [-0.19, 7.09, 9.81], [5.18, 2.46, 9.81], [3.81, 4.77, 9.87], [2.5, 7.09, 9.94], [7.86, 2.42, 9.89], [6.51, 4.75, 9.84], [5.18, 7.11, 9.84], [-5.57, 7.09, 9.88], [-0.23, 2.43, 9.82], [-1.53, 4.73, 9.84], [-2.89, 7.1, 9.82], [3.88, 1.69, 11.95], [2.48, 4.13, 12.18], [1.09, 6.42, 12.08], [6.49, 1.69, 11.99], [5.18, 4.0, 11.96], [3.88, 6.39, 12.04], [2.48, 8.66, 12.06], [7.86, 4.01, 12.02], [-2.86, 4.0, 11.94], [-4.19, 6.28, 12.24], [1.04, 1.76, 11.95], [-0.19, 4.03, 12.03], [-1.52, 6.27, 11.91], [5.18, 1.39, 13.79], [1.16, 4.07, 13.79], [9.42, 1.79, 13.99], [5.53, 5.89, 13.65], [0.44, 6.59, 14.15], [3.95, 3.64, 13.72], [-3.63, 6.08, 14.37], [7.98, 4.08, 13.98], [1.22, 5.33, 14.84], [4.46, 2.53, 14.78], [-3.52, 4.54, 14.88], [8.92, 3.08, 14.84], [5.58, 3.17, 15.73], [2.69, 5.82, 15.26], [0.76, 1.6, 15.46], [-1.9, 4.61, 15.34], [0.5, 4.87, 16.23], [3.37, 1.78, 15.7], [5.08, 6.39, 16.18], [8.11, 2.51, 16.13], [6.65, 2.57, 16.78], [3.56, 6.03, 16.62], [1.98, 1.48, 16.49], [-1.0, 4.59, 16.74], [-0.53, 8.06, 17.19], [3.5, 4.66, 17.46], [-4.78, 7.02, 17.23], [-1.2, 3.14, 17.37], [-1.46, 5.74, 17.78], [1.88, 2.58, 17.67], [3.05, 7.24, 17.55], [6.65, 3.49, 18.1], [-0.96, 7.15, 18.45], [2.59, 3.78, 18.47], [3.77, 8.49, 18.3], [7.34, 4.85, 18.6], [-2.15, 7.84, 19.28], [1.42, 4.64, 19.16], [9.3, 2.33, 19.02], [6.2, 5.9, 19.0], [0.31, 6.95, 19.44], [3.57, 3.25, 19.62], [4.77, 7.99, 19.47], [-1.08, 2.27, 19.85], [1.06, 5.77, 20.25], [4.37, 2.07, 20.35], [5.69, 6.88, 20.16], [9.11, 3.27, 20.33], [5.82, 2.59, 20.82], [2.37, 6.29, 21.03], [1.18, 1.27, 20.88], [-2.48, 5.28, 20.9], [0.08, 5.18, 21.36], [3.58, 1.61, 21.68], [4.9, 5.99, 21.23], [8.28, 2.63, 21.55], [-1.59, 6.47, 14.37], [2.4, 1.08, 13.07]], "top_of_the_easiest_route_A": [[-2.98, 6.44, 24.56], [2.43, 1.87, 24.94], [1.06, 4.14, 24.84], [-0.33, 6.39, 24.82], [5.12, 1.81, 24.82], [3.71, 4.15, 24.73], [2.33, 6.46, 24.86], [1.05, 8.77, 24.84], [6.4, 4.16, 24.82], [5.03, 6.44, 24.83], [3.72, 8.83, 24.82], [-0.25, 1.8, 24.83], [-1.66, 4.07, 24.86], [6.76, 2.8, 22.11], [3.54, 5.82, 22.06], [2.09, 1.31, 22.21], [-1.37, 5.14, 22.06], [6.55, 1.61, 23.21], [3.37, 4.38, 22.75], [-4.51, 6.91, 23.08], [-1.42, 3.8, 22.94], [-1.53, 6.42, 23.09], [1.36, 2.38, 23.24], [3.61, 6.9, 23.31], [6.4, 4.16, 22.87], [-2.95, 5.55, 1.04], [2.48, 0.89, 1.05], [1.13, 3.23, 1.11], [-0.24, 5.54, 1.03], [-1.57, 7.86, 1.11], [3.8, 3.22, 1.03], [2.45, 5.54, 1.11], [1.13, 7.88, 1.05], [6.5, 3.23, 1.04], [5.12, 5.55, 1.04], [3.82, 7.88, 1.06], [-0.22, 0.88, 1.1], [-1.59, 3.22, 1.1], [-1.61, 4.77, 3.27], [-2.93, 7.1, 3.28], [2.44, 2.44, 3.25], [1.09, 4.78, 3.27], [-0.26, 7.1, 3.26], [5.13, 2.44, 3.27], [3.78, 4.77, 3.25], [2.43, 7.1, 3.29], [7.81, 2.44, 3.25], [6.47, 4.77, 3.26], [-4.29, 4.79, 3.22], [-5.63, 7.1, 3.26], [-0.25, 2.45, 3.26], [-0.28, 4.03, 5.45], [-1.62, 6.35, 5.46], [3.76, 1.69, 5.46], [2.41, 4.02, 5.44], [1.07, 6.35, 5.46], [6.43, 1.69, 5.47], [5.1, 4.03, 5.45], [3.75, 6.34, 5.45], [2.41, 8.67, 5.46], [7.79, 4.02, 5.46], [-2.97, 4.02, 5.44], [-4.31, 6.34, 5.46], [1.07, 1.69, 5.45], [1.03, 3.27, 7.63], [-0.29, 5.6, 7.64], [-1.64, 7.92, 7.66], [3.73, 3.27, 7.64], [2.39, 5.59, 7.67], [1.06, 7.92, 7.67], [6.42, 3.28, 7.65], [5.08, 5.61, 7.62], [3.74, 7.92, 7.67], [-0.3, 0.94, 7.65], [-1.64, 3.27, 7.64], [-2.98, 5.59, 7.66], [2.38, 0.93, 7.65], [2.33, 2.5, 9.77], [1.01, 4.84, 9.83], [-0.34, 7.15, 9.83], [5.07, 2.52, 9.79], [3.69, 4.83, 9.84], [2.35, 7.15, 9.87], [7.7, 2.48, 9.88], [6.39, 4.82, 9.85], [5.05, 7.18, 9.85], [-5.7, 7.14, 9.86], [-0.35, 2.5, 9.81], [-1.68, 4.82, 9.87], [-3.02, 7.17, 9.86], [3.65, 1.96, 11.88], [2.28, 4.16, 12.01], [0.96, 6.42, 12.05], [6.33, 1.73, 12.07], [5.08, 4.1, 11.99], [3.68, 6.4, 11.97], [2.24, 8.69, 11.99], [7.73, 4.06, 12.0], [-3.03, 4.05, 11.96], [-4.71, 6.36, 12.6], [1.0, 1.77, 11.92], [-0.33, 4.07, 12.02], [-1.68, 6.33, 12.02], [5.68, 1.34, 14.06], [1.32, 3.97, 13.8], [9.73, 1.85, 13.88], [5.72, 5.97, 13.79], [0.66, 6.47, 14.12], [4.04, 3.3, 13.64], [-3.38, 6.13, 14.86], [8.33, 4.16, 13.88], [1.45, 5.22, 14.83], [4.71, 2.43, 14.82], [-3.3, 4.54, 15.06], [9.17, 3.13, 14.78], [5.72, 3.29, 15.75], [2.94, 5.72, 15.23], [1.04, 1.55, 15.42], [-1.65, 4.48, 15.38], [0.74, 4.86, 16.26], [3.62, 1.73, 15.79], [5.28, 6.28, 16.32], [8.26, 2.54, 15.99], [6.83, 2.64, 16.73], [3.72, 6.0, 16.63], [2.2, 1.46, 16.53], [-0.76, 4.6, 16.78], [-0.36, 8.14, 17.17], [3.58, 4.72, 17.58], [-4.66, 7.05, 17.33], [-0.96, 3.2, 17.51], [-1.29, 5.81, 17.72], [2.0, 2.61, 17.64], [3.14, 7.29, 17.43], [6.86, 3.54, 18.06], [-0.85, 7.23, 18.41], [2.63, 3.81, 18.5], [3.82, 8.48, 18.3], [7.48, 4.89, 18.64], [-2.09, 7.89, 19.22], [1.42, 4.65, 19.15], [9.32, 2.3, 19.02], [6.3, 5.89, 19.02], [0.37, 7.0, 19.45], [3.56, 3.27, 19.69], [4.75, 7.92, 19.48], [-1.03, 2.26, 19.93], [1.07, 5.78, 20.24], [4.38, 2.06, 20.35], [5.71, 6.85, 20.18], [9.13, 3.22, 20.35], [5.83, 2.59, 20.82], [2.38, 6.29, 21.03], [1.2, 1.22, 20.88], [-2.49, 5.29, 20.92], [0.07, 5.2, 21.35], [3.59, 1.58, 21.67], [4.91, 5.96, 21.24], [8.28, 2.58, 21.56], [-1.35, 6.41, 14.52], [-3.11, 7.37, 12.88]]}, "notes_on_the_results": {"doubts": ["For O as an interstitial, at the interface: at its highest point in either direction the two sides have sheared by 0.4 Å, which one defect couldn't do to a wide interface, so that barrier may depend on the cell's width.", "For O as an interstitial, at the interface: its lowest form also has O of the clean cell over 0.7 Å from any site, as when the guest pushes an atom aside or takes its place, or the other material flexes."]}, "run_times": ["search for forms and paths on the learned potential PET-MAD, 16 runs (108 to 161 atoms): 3 to 4,044 s each on 8 vCPUs (AMD EPYC).", "search for forms and paths on the learned potential PET-MAD (161 atoms): 7,314 s on 16 vCPUs (Intel Xeon).", "r²SCAN relaxations of forms, paths and saddles in the DFT code, 46 runs (160 to 161 atoms): 125 to 9,316 s each on 16 vCPUs (AMD EPYC, AMD EPYC 9755, Intel Xeon, Intel Xeon 6975P-C).", "r²SCAN single point, with a search for lower electronic states, in the DFT code, 5 runs (108 to 160 atoms): 495 to 1,091 s each on 16 vCPUs (AMD EPYC, Intel Xeon, Intel Xeon 6975P-C).", "PBEsol stresses of the perfect crystal, for its lattice, in the DFT code (1 atoms): 6 s on 16 vCPUs (AMD EPYC).", "PBEsol single point, with a search for lower electronic states, in the DFT code, 4 runs (108 to 160 atoms): 155 to 537 s each on 16 vCPUs (AMD EPYC, Intel Xeon).", "RPBE stresses of the perfect crystal, for its lattice, in the DFT code (1 atoms): 5 s on 16 vCPUs (AMD EPYC).", "RPBE single point, with a search for lower electronic states, in the DFT code, 4 runs (108 to 160 atoms): 250 to 737 s each on 16 vCPUs (AMD EPYC, AMD EPYC 9755, Intel Xeon).", "r²SCAN single point, with a search for lower electronic states, in the DFT code, 16 runs (160 to 161 atoms): 58 to 110 s each on one H100.", "PBEsol single point, with a search for lower electronic states, in the DFT code, 6 runs (108 to 161 atoms): 22 to 41 s each on one H100.", "RPBE single point, with a search for lower electronic states, in the DFT code, 5 runs (108 to 161 atoms): 24 to 31 s each on one H100.", "RPBE single point, with a search for lower electronic states, in the DFT code (160 atoms): 27 s on one H200.", "r²SCAN relaxations of forms, paths and saddles in the DFT code, 4 runs (108 to 109 atoms): 280 to 502 s each on 8 vCPUs (AMD EPYC, AMD EPYC 9755, Intel Xeon).", "r²SCAN single point, with a search for lower electronic states, in the DFT code (108 atoms): 37 s on one H200."]}